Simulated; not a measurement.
{"property": "how strain changes a point defect's energies", "host": "silicon", "formula": "Si", "defect": "an interstitial Ru", "symbol": "Ru_i", "method": "Plane-wave PAW DFT, in a supercell of 256 sites with one k-point away from Γ, Gaussian smearing of 0.01 eV and no symmetry, at 0 K and without vibrations, dispersion or spin–orbit coupling. Each charge starts from its own lowest site, structure and spin, which a search of many sites, rebonded shapes and random moves had found in r²SCAN and HSE06, without strain. Other low shapes or spins were tried again here, and any that came lower was taken. HSE06 relaxed the atoms to 0.005 eV/Å without strain, and to 0.01 at each strain of the series. DD-r²SCAN and r²SCAN each moved the atoms again, without strain. Each method has its own lattice and elastic constants, and its cutoff's middle is 390 eV in HSE06, 450 eV in DD-r²SCAN and 450 eV in r²SCAN. DD-r²SCAN is a dielectric-dependent global hybrid on r²SCAN, whose 8.5% of exact exchange is the inverse of r²SCAN's optical permittivity. G₀W₀ gives only the slope of the host's gap, on r²SCAN's orbitals and lattice and among 6×6×6 k-points, and warned that its gap or screening isn't converged. Each relaxed cell was searched for lower electronic states, with an open shell's net spin held. A strained one starts from the unstrained structure and magnetic order, so another form may come lower under strain. Dipoles come from the stress less the perfect supercell's, averaged over the defect's own symmetry. Charged formation energies have Kumagai and Oba's correction, with r²SCAN's static permittivity and its slope in the strain. Their dipoles take the band edge's own slope, in place of the program's estimated offset.", "known_error": "Against measurements, and as a share of their mean size, HSE06 missed the volumes of 12 dopants in Si, Ge, GaAs and diamond by 20% on average, the pressure shifts of 16 levels in Si, Ge, GaAs and InP by 19%, and the traceless dipoles of 6 defects in Si and diamond by 26%, with every clear sign right. Most of those levels' shifts are largely the band's own. No other host was checked, and so no oxide or nitride.", "definitions": "Strain and stress are positive in tension. The conventional cell's a lies along x and its b in the plane of x and y, and tensors are listed as xx, yy, zz, yz, xz and xy. The elastic dipole is minus the formation energy's slope in the strain, with the atoms' chemical potentials fixed. The relaxation volume is that energy's slope in the pressure, where 1 Å³ is 6.24 meV/GPa. It's the crystal's change of volume at a fixed number of sites. An atom's listed neighbours are only its nearest, and may leave out bonds that are over about a tenth longer. A charged defect's values depend on where its electrons go, and have the Fermi level tied to the valence band's top unless they name the conduction band. Where a strain splits either edge, dipoles and slopes take its mean, while the series takes the highest valence state and the lowest conduction one. Under biaxial strain the crystal is a film on the named plane with a free face, and under uniaxial stress a bar along the named direction with free sides, both by linear elasticity. Slopes are for the printed orientation under each equivalent plane or direction. The series takes at each sign the one that lowers the energy most, as if the defect could turn. Each charge is oriented and turned by itself, so the difference of two charges' printed slopes needn't be a level's.", "notes": ["At the charge +1: Another spin lay close in the search, so the spin is uncertain."], "host_crystal": {"space_group": "Fd-3m", "a_b_c_Å": {"HSE06": [5.439, 5.439, 5.439]}, "volume_per_atom_Å3": {"HSE06": 20.11}, "bulk_modulus_GPa": {"HSE06": 98}, "elastic_constants_in_HSE06_GPa": {"C11": 169, "C12": 63, "C44": 81}, "band_gap_eV": {"HSE06": 1.14}, "gap_under_pressure_meV_per_GPa": {"HSE06": -17.8, "G₀W₀": -15.4}, "dipole_to_add_per_unit_charge_for_the_conduction_band_in_HSE06_eV": [-1.7, -1.7, -1.7, 0.0, 0.0, 0.0]}, "states": [{"charge": 1, "net_spin_μB": 1, "structure_in_HSE06": {"point_group_within_0.04_Å": "-42m", "in_words": "One Ru lies between the sites, with 4 Si at 2.45 Å and 6 Si at 2.70 to 2.76 Å. The largest moments, in μB, are 0.57 on Ru.", "nearest_atoms_Å": ["Ru 0.00 0.00 0.00", "Si -1.40 1.40 -1.44", "Si -1.40 -1.40 1.44", "Si 1.40 1.40 1.44", "Si 1.40 -1.40 -1.44", "Si -2.71 0.00 0.00", "Si 0.00 2.71 0.00", "Si 0.00 -2.71 0.00", "Si 2.70 0.00 0.00", "Si 0.00 0.00 2.76", "Si 0.00 0.00 -2.76"]}, "Bader_charges_and_volumes_in_HSE06": "Ru -0.40 e and 18.0 Å³", "elastic_dipole_eV": {"HSE06": [0.4, 0.4, 3.9, 0.0, 0.0, 0.0]}, "relaxation_volume_Å3": {"HSE06": 2.5}, "relaxation_volume_with_the_Fermi_level_at_the_conduction_band_Å3": {"HSE06": -0.3}}, {"charge": 0, "net_spin_μB": 2, "structure_in_HSE06": {"point_group_within_0.04_Å": "-43m", "in_words": "One Ru lies between the sites, with 4 Si at 2.44 Å and 6 Si at 2.72 Å. The largest moments, in μB, are 1.09 on Ru, 0.10 on Si, 0.10 on Si and 0.10 on Si.", "nearest_atoms_Å": ["Ru 0.00 0.00 0.00", "Si -1.41 1.41 -1.41", "Si -1.41 -1.41 1.41", "Si 1.41 1.41 1.41", "Si 1.41 -1.41 -1.41", "Si -2.72 0.00 0.00", "Si 0.00 2.72 0.00", "Si 0.00 0.00 2.72", "Si 0.00 0.00 -2.72", "Si 0.00 -2.72 0.00", "Si 2.72 0.00 0.00"]}, "Bader_charges_and_volumes_in_HSE06": "Ru -0.45 e and 18.1 Å³", "elastic_dipole_eV": {"HSE06": [1.7, 1.7, 1.7, 0.0, 0.0, 0.0]}, "relaxation_volume_Å3": {"HSE06": 2.7}}, {"charge": -1, "net_spin_μB": 1, "structure_in_HSE06": {"point_group_within_0.04_Å": "-43m", "in_words": "One Ru lies between the sites, with 4 Si at 2.44 Å and 6 Si at 2.69 to 2.71 Å. The largest moments, in μB, are 0.60 on Ru.", "nearest_atoms_Å": ["Ru 0.00 0.00 0.00", "Si -1.42 1.41 1.41", "Si -1.42 -1.41 -1.41", "Si 1.42 1.41 -1.41", "Si 1.42 -1.41 1.41", "Si 0.00 2.69 0.00", "Si 0.00 0.00 2.69", "Si 0.00 0.00 -2.69", "Si 0.00 -2.69 0.00", "Si -2.71 0.00 0.00", "Si 2.71 0.00 0.00"]}, "Bader_charges_and_volumes_in_HSE06": "Ru -0.58 e and 18.2 Å³", "elastic_dipole_eV": {"HSE06": [0.0, 0.0, 0.0]}, "relaxation_volume_Å3": {"HSE06": -0.3}, "relaxation_volume_with_the_Fermi_level_at_the_conduction_band_Å3": {"HSE06": 2.6}}], "levels": [{"transition": "(+1/0)", "notes": ["In r²SCAN it lies outside the gap."], "above_the_valence_band_eV": {"HSE06": 0.12}, "growth_of_its_distance_from_the_valence_band_meV_per_GPa": {"HSE06": 1}, "growth_of_its_distance_from_the_conduction_band_meV_per_GPa": {"HSE06": -19}}, {"transition": "(0/-1)", "notes": ["In r²SCAN it lies outside the gap."], "above_the_valence_band_eV": {"HSE06": 1.13}, "growth_of_its_distance_from_the_valence_band_meV_per_GPa": {"HSE06": -19}, "growth_of_its_distance_from_the_conduction_band_meV_per_GPa": {"HSE06": 1}}], "agreement_of_the_methods": "Each of the defect's volumes and slopes has 3 methods. Of the 11 that aren't close to zero, they agree on every sign, and their range is a median 11% of the largest size. They agree on the order of the charges' volumes.", "series_in_HSE06": {"hydrostatic_pressure": {"volume_change_%": [-1.5, 0.0, 1.5], "pressure_GPa": [1.52, 0.0, -1.42], "band_gap_eV": [1.109, 1.136, 1.162], "charge_+1": {"change_in_formation_energy_meV": [25, 0, -22], "the_same_at_the_conduction_band_meV": [-2, 0, 4], "mean_distance_from_Ru_to_its_8_nearest_Si_Å": [2.566, 2.576, 2.587]}, "charge_0": {"change_in_formation_energy_meV": [26, 0, -24], "mean_distance_from_Ru_to_its_10_nearest_Si_Å": [2.599, 2.61, 2.621]}, "charge_-1": {"change_in_formation_energy_meV": [-2, 0, 3], "mean_distance_from_Ru_to_its_10_nearest_Si_Å": [2.585, 2.596, 2.606]}, "(+1/0)_above_the_valence_band_eV": [0.118, 0.117, 0.115], "(0/-1)_above_the_valence_band_eV": [1.105, 1.133, 1.159]}, "biaxial_strain_on_(0 0 1)_unless_another_is_named": {"strain_%": [-2.0, -1.0, 0.0, 1.0, 2.0], "stress_GPa": [-3.92, -1.9, 0.0, 1.8, 3.49], "volume_change_per_unit_strain": 1.26, "band_gap_eV": [0.89, 1.015, 1.136, 0.965, 0.799], "what_spin–orbit_coupling_would_add_to_that_rise_meV": [0, 0, 0, -14, -16], "charge_+1": {"plane": ["(0 0 1)", "(0 0 1)", null, "(0 1 0)", "(0 1 0)"], "change_in_formation_energy_meV": [46, 23, 0, 34, 66], "the_same_at_the_conduction_band_meV": [-200, -98, 0, -137, -272], "mean_distance_from_Ru_to_its_8_nearest_Si_Å": [2.545, 2.561, 2.576, 2.587, 2.594]}, "charge_0": {"change_in_formation_energy_meV": [37, 20, 0, -22, -45], "mean_distance_from_Ru_to_its_10_nearest_Si_Å": [2.591, 2.601, 2.61, 2.62, 2.629]}, "charge_-1": {"change_in_formation_energy_meV": [-126, -53, 0, -94, -201], "mean_distance_from_Ru_to_its_10_nearest_Si_Å": [2.577, 2.587, 2.596, 2.606, 2.617]}, "(+1/0)_above_the_valence_band_eV": [0.107, 0.114, 0.117, 0.061, 0.006], "(0/-1)_above_the_valence_band_eV": [0.97, 1.06, 1.133, 1.06, 0.977], "notes": ["At -2%, -1%, +1% and +2%, (0/-1) lies in the conduction band, so the charge -1 isn't stable in the gap there, though the supercell holds it."]}, "uniaxial_stress_along_[1 1 0]_unless_another_is_named": {"strain_%": [-1.0, 0.0, 1.0], "stress_GPa": [-1.76, 0.0, 1.7], "volume_change_per_unit_strain": 0.59, "band_gap_eV": [1.027, 1.136, 1.048], "what_spin–orbit_coupling_would_add_to_that_rise_meV": [-13, 0, -5], "charge_+1": {"direction": ["[1 1 0]", null, "[1 0 -1]"], "change_in_formation_energy_meV": [62, 0, 16], "the_same_at_the_conduction_band_meV": [-47, 0, -73], "mean_distance_from_Ru_to_its_8_nearest_Si_Å": [2.569, 2.576, 2.585]}, "charge_0": {"change_in_formation_energy_meV": [9, 0, -11], "mean_distance_from_Ru_to_its_10_nearest_Si_Å": [2.606, 2.61, 2.615]}, "charge_-1": {"change_in_formation_energy_meV": [-94, 0, -48], "mean_distance_from_Ru_to_its_10_nearest_Si_Å": [2.6, 2.596, 2.604]}, "(+1/0)_above_the_valence_band_eV": [0.064, 0.117, 0.09], "(0/-1)_above_the_valence_band_eV": [1.03, 1.133, 1.095], "notes": ["At -1% and +1%, (0/-1) lies in the conduction band, so the charge -1 isn't stable in the gap there, though the supercell holds it."]}}, "run_times": ["r²SCAN relaxation and search for lower states of the perfect supercell, in the DFT code (256 atoms): 158 s on 16 vCPUs (AMD EPYC).", "r²SCAN relaxation, in the DFT code, 2 runs (257 atoms): 234 to 305 s each on 8 vCPUs (AMD EPYC).", "HSE06 relaxation and search for lower states of the perfect supercell, in the DFT code (256 atoms): 30 s on one H200.", "HSE06 relaxation, in the DFT code, 2 runs (257 atoms): 27 to 28 s each on one H200.", "HSE06 relaxation and search for lower states, in the DFT code, 3 runs (257 atoms): 47 to 108 s each on one H200.", "HSE06 relaxations and searches for lower states under strain of the perfect supercell, in the DFT code, 3 runs (256 atoms): 59 to 105 s each on one H100.", "HSE06 relaxations and searches for lower states under strain of the perfect supercell, in the DFT code, 2 runs (256 atoms): 56 to 61 s each on one H200.", "HSE06 relaxations and searches for lower states under strain, in the DFT code (257 atoms): 437 s on one H100.", "HSE06 relaxations and searches for lower states under strain, in the DFT code, 2 runs (257 atoms): 248 to 666 s each on one H200.", "DD-r²SCAN relaxation and search for lower states of the perfect supercell, in the DFT code (256 atoms): 47 s on one H200.", "DD-r²SCAN relaxation and search for lower states, in the DFT code, 3 runs (257 atoms): 72 to 115 s each on one H200.", "r²SCAN relaxation and search for lower states, in the DFT code, 3 runs (257 atoms): 265 to 787 s each on 16 vCPUs (AMD EPYC)."]}